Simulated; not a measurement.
{"formula": "BaCmF5", "space_group": "C2/c", "property": "Bader charges", "method": {"name": "r²SCAN, with Bader's analysis of the density", "program": "our DFT code", "known_error": "In our tests on over 100 crystals, our DFT code's and VASP's mean charges of an element differed by 0.01 e in the median, and by about 0.3 e at most, in perchlorates, where our DFT code's match a calculation with all the electrons."}, "notes": ["A Bader charge is not an oxidation state: in a salt it's usually smaller, and in an alloy it also counts how the atoms share the space.", "Our own script averages the atoms' charges, and gives any maximum of the density on a bond between two like atoms of a non-metal or metalloid to those atoms.", "The values leave out spin–orbit coupling.", "The remaining notes are on the crystal's structure and ground state.", "Nearly all the compounds of Cm from which the hull is built are copies of like elements' compounds, so a missing competing phase is likelier than usual.", "The gap of a halide in r²SCAN is typically 25 to 35% too narrow, by our tests.", "With spin–orbit coupling a gap in r²SCAN is usually too narrow, so it needn't be nearer the real one than the gap without.", "r²SCAN can choose the wrong magnetic order, or give one to a crystal that really has none."], "values": {"mean_charges_e": {"Ba": 1.74, "Cm": 2.33, "F": -0.81}, "mean_basin_volumes_Å3": {"Ba": 23.4, "Cm": 16.3, "F": 14.3}}, "structure": {"cell": {"a": 4.49, "b": 16.518, "c": 6.007, "beta": 92.72}, "sites": [["Ba", "4e", 0, 0.1753, 0.25], ["Cm", "4e", 0, 0.4245, 0.25], ["F", "4e", 0, 0.8766, 0.25], ["F", "8f", 0.0097, 0.3125, 0.0039], ["F", "8f", 0.2325, 0.4627, 0.5982]], "relaxed_in": "r²SCAN", "starting_structure": "a guess, made by putting other elements into another crystal's structure, with its cell estimated from like compounds, by learned potentials and a fit to DFT's volumes"}, "ground_state": {"method": "r²SCAN", "program": "our DFT code", "energy_above_hull_meV_per_atom": 20, "magnetic_order": "antiferromagnetic"}, "run_times": {"this_property": ["Our DFT code, r²SCAN single point with Bader charges (28 atoms, 120 k-points, spin-polarised): 1.8 min on 16 vCPUs (Intel Xeon)."]}}